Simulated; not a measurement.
{"formula": "Fr3Ag2F9", "space_group": "P-3m1", "property": "effective masses", "method": {"name": "r²SCAN without spin–orbit coupling or phonons, as the bare bands' conductivity masses, averaged over each edge's carriers at 300 K", "program": "The DFT code and BoltzTraP2 26.3.1"}, "notes": ["A carrier's mass is the harmonic mean over directions.", "The distance to the next band is the least at one k-point, among the states within 0.1 eV of the edge.", "Spin–orbit coupling on its heavy atoms can change the masses markedly.", "The moments are held in their order, which a real crystal may have lost at 300 K. Another order, even of nearly the same energy, can halve or double a heavy mass.", "Values are capped at 50 mₑ. A heavier mass is only rough, and the interpolation's noise can make it far too light.", "The remaining notes are on the crystal's structure and ground state.", "Nearly all the compounds of Fr from which the hull is built are copies of like elements' compounds, so a missing competing phase is likelier than usual.", "r²SCAN can choose the wrong magnetic order, or give one to a crystal that really has none."], "caution": "Some of these results are doubtful; see the notes after them.", "values": {"electron_mass_mₑ": 4.5, "electron_masses_by_direction_mₑ": {"in the ab plane": 3.0, "along c": "over 50"}, "electron_density_of_states_mass_mₑ": 9.8, "effective_density_of_conduction_states_at_300_K_per_cm3": 7.7e+20, "conduction_bottom_at": "L", "distance_to_the_next_conduction_band_of_its_spin_eV": 0.19, "hole_mass_mₑ": 12, "hole_masses_by_direction_mₑ": {"in the ab plane": 7.9, "along c": "over 50"}, "hole_density_of_states_mass_mₑ": 14, "effective_density_of_valence_states_at_300_K_per_cm3": 1.3e+21, "valence_top_at": "K", "distance_to_the_next_valence_band_of_its_spin_eV": 0.0}, "structure": {"cell": {"a": 6.365, "c": 8.059}, "sites": [["Fr", "1a", 0, 0, 0], ["Fr", "2d", "1/3", "2/3", 0.3614], ["Ag", "2d", "1/3", "2/3", 0.8578], ["F", "3e", 0.5, 0, 0], ["F", "6i", 0.1845, 0.8155, 0.709]], "relaxed_in": "r²SCAN", "starting_structure": "a guess, made by putting other elements into another crystal's structure, with its cell estimated from like compounds, by learned potentials and a fit to DFT's volumes"}, "ground_state": {"method": "r²SCAN", "program": "dft", "energy_above_hull_meV_per_atom": 25, "magnetic_order": "antiferromagnetic"}, "notes_on_the_results": {"notes": ["Electrons, whose edge lies at L: 3.04 mₑ in the ab plane and 140 along c, with a harmonic mean of 4.50. Their density-of-states mass, with all bands and valleys, is 9.83 mₑ. At the edge's own wavevector, the next band of its spin lies 0.35 eV higher. Among the states within 0.1 eV of the edge, that vertical distance falls to about 0.19 eV.", "Holes, whose edge lies at K: 7.90 mₑ in the ab plane and 360 along c, with a harmonic mean of 11.7. Their density-of-states mass, with all bands and valleys, is 14.2 mₑ. At the edge's own wavevector, the next band of its spin lies 0.19 eV lower. Among the states within 0.1 eV of the edge, that vertical distance falls to zero.", "HSE06 puts the valence top at L, so the holes' masses may differ from these.", "The gap of these bands, 1.34 eV, is well under HSE06's, 2.91, so their edges may be other states than the real ones, or have other shapes.", "The remaining notes are on the crystal's structure and ground state.", "Without a U, the gap in r²SCAN of a compound with moments on an open d shell can be several times too narrow."], "on_the_method": {"known_error": "We have no test on magnets or on bands as narrow as its electrons' and holes', whose masses depend strongly on the functional, and whose real carriers often hop as small polarons."}}, "run_times": {"this_property": ["r²SCAN single point with band energies, 5 runs (14 atoms, 144 k-points, spin-polarised): from 60 s (bands at 151 k-points) to 3.7 min (bands at 320 k-points) on 16 vCPUs, summing to 9.6 min.", "BoltzTraP2, band interpolation and Boltzmann transport (14 atoms, 14 bands, 169 irreducible k-points): 8 s on 4 vCPUs (Intel Xeon).", "Together these used 2.6 vCPU-hours."]}}